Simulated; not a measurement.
{"formula": "K4AgAt3", "space_group": "Cmmm", "property": "band gap", "method": {"name": "HSE06, without phonons or spin–orbit coupling, but for the values that name the coupling", "program": "dft", "known_error": "In our tests on 80 compounds of Cu or Ag, HSE06 missed the measured gap by 0.35 eV on average, and was usually too narrow."}, "notes": ["The change that spin–orbit coupling makes to the gap is from HSE06 made self-consistent with it.", "Coordinates of k are in the reciprocal axes of the conventional cell.", "The remaining notes are on the crystal's structure and ground state.", "Nearly all the compounds of At from which the hull is built are copies of like elements' compounds, so a missing competing phase is likelier than usual.", "Spin–orbit coupling, left out unless a result names it, is strong in At. In our r²SCAN tests it raised four astatides' formation energies by 0.2 eV per At atom, lowered KAtF₄'s by as much, and narrowed the astatides' gaps by up to 0.9 eV."], "structure": {"cell": {"a": 10.077, "b": 14.23, "c": 5.021}, "sites": [["K", "4g", 0.2564, 0, 0], ["K", "4j", 0, 0.2534, 0.5], ["Ag", "2c", 0.5, 0, 0.5], ["At", "2d", 0, 0, 0.5], ["At", "4e", 0.25, 0.25, 0]], "relaxed_in": "r²SCAN+rVV10", "starting_structure": "a guess, made by putting other elements into a known structure and scaling its cell"}, "values": {"band_gap_eV": 2.23, "gap_type": "direct", "valence_top_at": "zone-boundary point k = (0, 0, 0.5)", "conduction_bottom_at": "zone-boundary point k = (0, 0, 0.5)", "least_direct_gap_eV": 2.23, "band_gap_with_spin_orbit_eV": 2.2, "least_direct_gap_with_spin_orbit_eV": 2.2}, "ground_state": {"method": "r²SCAN+rVV10", "program": "dft", "energy_above_hull_meV_per_atom": 83, "band_gap_eV": 2.08, "band_gap_with_spin_orbit_eV": 2.05, "magnetic_order": "none"}, "run_times": {"this_property": ["HSE06 single point with band energies, 2 runs (8 atoms): 16 s (12 k-points, bands at 1 k-point) and 52 s (45 k-points, bands at 5 k-points) on 16 vCPUs (Intel Xeon).", "HSE06+SOC single point with band energies (8 atoms, 12 k-points, bands at 1 k-point): 5.9 min on 16 vCPUs (Intel Xeon).", "Together these used 1.9 vCPU-hours."]}}